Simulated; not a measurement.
{"material": "P2/c InTaO₄(11-1) on C222₁ BaNb₂O₆(001)", "family": "junctions of semiconductors and insulators", "design": {"substrate": "BaNb2O6", "film": "InTaO4", "fit": 1}, "method": "One abrupt interface between two stoichiometric slabs in vacuum, at 0 K, with the film strained to the substrate. Indices are on the axes of each space group's standard setting. Each crystal was relaxed beforehand in r²SCAN+rVV10 in VASP. The learned potential PET-MAD ranked its faces and endings, and with D3 chose the arrangement, and but for magnetic metals and some other magnets set the film's thinning and inner displacements and each slab's far face, which DFT holds as they are. r²SCAN+rVV10 in our DFT code (PAW, 480 eV, dipole correction) relaxed up to 6 Å on each side of the interface, and the same atoms of each slab alone, for up to three pairs of endings. The values are those of the pair with the highest work of separation less the cost of its two cuts, which is the potential's less what the bare slabs gain in DFT. Band edges are those of the unstrained bulk crystals in HSE06, plus any spin–orbit shift from r²SCAN in VASP, lined up by the atoms' potentials in each slab's middle, and followed to the interface along any field there.", "check_against_measurements": {"summary": "The valence offsets were compared with published measurements on 103 pairs, whatever face was measured, and the conduction offsets on 40, many of them derived from measured gaps. They were 0.91 and 0.93 eV off (root mean square). Half of the valence offsets were within 0.38 eV, but 19 missed by over 1 eV, and the worst by 3.9 eV. Sorted afterwards, those with a face that is said to be made neutral by a partly filled plane, or with a warning of a field, did no better than predicting no change, and those with a gap of over 6 eV were about 1.2 eV off. The work and the dipole are unchecked. About a fifth of the library was added after this comparison: most of its magnets, ordered alloys and semimetals, every crystal of over 24 atoms, and those with Pr, Nd or a noble gas.", "properties": {"valence offset": {"bar": "missed, with a mean error in a change of 0.92 eV, against a bar of 0.35 and 1.76 for predicting no change", "least_change_taken_as_resolved": "0.95 eV"}, "conduction offset": {"bar": "missed, with a mean error in a change of 0.70 eV, against a bar of 0.35 and 1.42 for predicting no change", "least_change_taken_as_resolved": "0.95 eV"}}}, "warnings": ["Only those faces of BaNb₂O₆ that have small cells were tried, so it may have one of lower energy.", "Nothing tests how far the two crystals would react in time, or whether this interface could be grown. Other faces, endings or oxygen contents can give very different values."], "substrate": {"formula": "BaNb2O6", "space_group": "C222_1", "lattice_lengths_A": [7.748, 12.237, 10.291], "face": "(001)", "cells_in_the_ending": 1, "outer_planes_before_relaxing": "O₃, Nb₂ at 0.4 Å, O at 0.9 Å, O₂ at 1.2 Å", "on_the_relaxed_bare_face": "each element's outermost atom lies at a depth of 0.0 Å for O, 0.6 Å for Nb and 4.0 Å for Ba", "hse06_gap_eV": 4.34, "r2scan_rvv10_gap_without_spin_orbit_coupling_eV": 3.36, "spin_orbit_coupling_included": true, "bare_ionisation_energy_eV": 7.88, "bare_electron_affinity_eV": 3.54}, "film": {"formula": "InTaO4", "space_group": "P2/c", "lattice_lengths_A": [4.837, 5.782, 5.162], "face": "(11-1)", "cells_in_the_ending": 1, "outer_planes_before_relaxing": "O₂, O at 0.4 Å, InTaO at 1.0 Å, InTaO at 1.3 Å", "on_the_relaxed_bare_face": "each element's outermost atom lies at a depth of 0.0 Å for O, 0.8 Å for In and 1.0 Å for Ta", "note": "The lattice lengths are the unstrained crystal's, and the bare levels the strained film's.", "hse06_gap_eV": 5.36, "r2scan_rvv10_gap_without_spin_orbit_coupling_eV": 4.31, "spin_orbit_coupling_included": true, "bare_ionisation_energy_eV": 8.64, "bare_electron_affinity_eV": 3.28}, "fit": "1 cell of InTaO₄(11-1) on 1 of BaNb₂O₆(001), with [101] along [1-10], in 47.4 Å² and 144 atoms; the film is strained by +4.2% and −4.2% in the plane and +0.4% along its normal", "values": {"valence_offset_eV": -0.26, "conduction_offset_eV": 0.76, "work_of_separation_J_per_m2": 1.55, "shortest_distance_across_A": 1.93, "interface_dipole_eV": 0.5, "alignment": "straddling (type I), with the lower conduction edge in BaNb₂O₆ and the higher valence edge in BaNb₂O₆"}, "standard_errors": {}, "definitions": {"valence_offset_eV": "The film's valence edge less the substrate's.", "conduction_offset_eV": "The film's conduction edge less the substrate's.", "work_of_separation_J_per_m2": "The energy to part the interface into two relaxed slabs, with the film still strained.", "shortest_distance_across_A": "The shortest distance between an atom of the substrate and one of the film.", "interface_dipole_eV": "How far joining raises the film's levels against the substrate's, from where a common vacuum level puts them."}, "search": ["the learned potential PET-MAD, with D3's dispersion, relaxed 96 placings of 3 pairs of endings, and has a work of separation of 1.52 J/m² for this one", "BaNb₂O₆ ends, before relaxing and in one cell of its face, in O₃, Nb₂ at 0.4 Å, O at 0.9 Å, O₂ at 1.2 Å", "InTaO₄ ends, before relaxing and in one cell of its face, in O₂, O at 0.4 Å, InTaO at 1.0 Å, InTaO at 1.3 Å"], "other_endings": ["in the same DFT with BaNb₂O₆ ending in BaO, O₃ at 1.4 Å, Nb₂ at 1.8 Å, O at 2.2 Å (the cut goes through a plane of Ba₂O₂, and leaves it partly filled, with BaO), which ranks 0.57 J/m² behind: valence offset −0.60 eV, conduction offset +0.41 eV, dipole +1.45 eV and work of separation 0.97 J/m², with a bare ionisation energy of 6.59 eV for BaNb₂O₆ and In–O nearest across (its joined cell's furthest atom, of Ba, moved 0.82 Å)", "in the same DFT with BaNb₂O₆ ending in BaO, O₃ at 1.4 Å, Nb₂ at 1.8 Å, O at 2.2 Å (the cut goes through a plane of Ba₂O₂, and leaves it partly filled, with BaO), which ranks 0.57 J/m² behind: valence offset −0.62 eV, conduction offset +0.40 eV, dipole +1.44 eV and work of separation 0.97 J/m², with a bare ionisation energy of 6.58 eV for BaNb₂O₆ and In–O nearest across (its joined cell's furthest atom, of Ba, moved 0.84 Å)"], "bonding": "shortest distance across 1.93 Å (O–Nb, the film's atom first); contacts within 1.17 times their covalent radii and 0.7 Å of both atoms' shortest: O–Nb 4.2 per nm² at 1.93–2.07 Å, Ta–O 2.1 per nm² at 2.06 Å, In–O 4.2 per nm² at 2.21–2.37 Å", "structure": {"cell_A": [[7.242, 0.0, 0.0], [-3.097, 6.546, 0.0], [0.0, 0.0, 51.2]], "symbols": "O Ba Ba O O O O Nb Nb O O O O Nb Nb O O O O Ba Ba O O O O Nb Nb O O O O Nb Nb O O O O Ba Ba O O O O Nb Nb O O O O Nb Nb O O O O Ba Ba O O O O Nb Nb O O O O Nb Nb O O O O O O Ta In O O In Ta O O O O O O Ta In O O In Ta O O O O O O Ta In O O In Ta O O O O O O Ta In O O In Ta O O O O O O Ta In O O In Ta O O O O O O Ta In O O In Ta O O O", "substrate_atoms": 72, "positions_from_the_learned_potential_A": [[1.82, 1.37, 6.75], [6.63, 0.41, 7.14], [1.17, 3.89, 7.21], [3.7, 4.3, 6.73], [-1.51, 5.54, 8.09], [-1.17, 2.79, 8.1], [1.12, 6.44, 8.11], [4.56, 4.02, 8.33], [2.5, 0.81, 8.37], [3.28, 2.52, 8.82], [3.27, 5.26, 9.26], [0.77, 1.32, 9.28], [0.78, 4.1, 9.72], [-0.41, 2.67, 10.11], [1.64, 5.95, 10.12], [5.3, 3.77, 10.4], [2.99, 0.14, 10.41], [5.59, 1.05, 10.47], [2.13, 5.18, 11.87], [-2.35, 6.07, 11.87], [3.4, 2.43, 11.87], [0.37, 2.4, 11.87], [5.59, 1.05, 13.25], [5.32, 3.81, 13.32], [3.0, 0.09, 13.33], [-0.51, 2.47, 13.65], [1.6, 5.69, 13.69], [0.84, 4.05, 14.1], [0.8, 1.27, 14.44], [3.37, 5.32, 14.44], [3.3, 2.49, 14.79], [4.46, 3.88, 15.19], [2.45, 0.6, 15.24], [-1.2, 2.75, 15.56], [1.17, 6.43, 15.56], [-1.44, 5.51, 15.64], [2.01, 1.36, 17.01], [6.49, 0.47, 17.02], [0.75, 4.11, 17.02], [3.77, 4.15, 17.02], [-1.45, 5.49, 18.39], [-1.17, 2.74, 18.47], [1.14, 6.45, 18.47], [4.65, 4.08, 18.8], [2.55, 0.86, 18.84], [3.31, 2.5, 19.24], [3.34, 5.28, 19.59], [0.78, 1.23, 19.59], [0.84, 4.06, 19.94], [-0.32, 2.67, 20.34], [1.7, 5.95, 20.38], [5.34, 3.79, 20.71], [2.98, 0.11, 20.71], [5.59, 1.04, 20.79], [2.23, 5.22, 22.14], [-2.36, 6.07, 22.1], [3.41, 2.41, 22.15], [0.34, 2.36, 22.13], [5.67, 1.0, 23.68], [5.33, 3.74, 23.61], [0.0, 6.47, 23.66], [-0.39, 2.38, 23.98], [1.73, 5.54, 24.05], [1.09, 3.87, 24.13], [0.99, 1.19, 24.51], [3.47, 5.21, 24.76], [3.44, 2.35, 25.07], [4.55, 3.8, 25.41], [2.53, 0.49, 25.43], [-0.86, 3.13, 25.76], [1.12, 6.08, 25.96], [-1.78, 5.73, 26.24], [2.46, 3.76, 44.47], [5.16, 3.6, 44.47], [0.43, 1.7, 44.25], [4.04, 4.74, 43.52], [5.64, 1.74, 43.69], [3.42, 1.2, 43.71], [2.62, 6.18, 43.63], [0.52, 5.75, 43.15], [1.88, 2.38, 43.38], [-1.69, 5.73, 42.8], [0.61, 3.81, 42.45], [3.5, 3.62, 42.15], [5.86, 1.92, 41.56], [1.46, 1.77, 41.44], [0.75, 6.41, 41.11], [0.2, 3.15, 40.6], [-1.43, 6.43, 40.63], [3.65, 5.99, 40.51], [-1.27, 4.34, 40.32], [3.81, 3.9, 40.11], [5.31, 0.65, 40.21], [1.63, 3.93, 39.66], [3.96, 1.98, 39.39], [-0.4, 1.85, 39.24], [1.96, 0.1, 38.5], [1.74, 6.52, 38.35], [4.07, 4.57, 38.07], [3.49, 1.34, 37.54], [1.91, 4.62, 37.55], [-0.26, 4.18, 37.43], [2.03, 2.52, 37.27], [-0.14, 2.07, 37.14], [-1.73, 5.35, 37.16], [4.94, 2.12, 36.62], [0.02, 0.17, 36.34], [2.9, 0.04, 36.19], [2.17, 4.84, 35.45], [-2.19, 4.71, 35.3], [0.13, 2.76, 35.02], [3.7, 6.07, 34.49], [5.21, 2.81, 34.5], [3.04, 2.37, 34.38], [5.33, 0.71, 34.22], [3.16, 0.27, 34.09], [1.58, 3.55, 34.11], [1.0, 0.32, 33.57], [0.23, 4.91, 33.29], [3.11, 4.78, 33.14], [5.47, 3.03, 32.4], [1.1, 2.91, 32.26], [3.48, 0.94, 31.98], [-0.22, 4.28, 31.4], [1.32, 0.99, 31.52], [6.4, 0.56, 31.35], [-1.71, 5.44, 31.17], [3.36, 5.02, 31.06], [4.94, 1.72, 31.08], [1.25, 5.05, 30.53], [3.55, 3.11, 30.31], [-0.8, 2.95, 30.1], [1.64, 1.22, 29.47], [4.5, 1.13, 29.19], [3.6, 5.56, 28.9], [3.06, 2.54, 28.53], [1.45, 5.79, 28.28], [-0.6, 5.21, 28.44], [1.63, 3.67, 28.01], [-0.55, 3.16, 27.95], [-2.17, 6.48, 28.15], [4.42, 3.32, 27.43], [-0.2, 1.22, 27.45], [2.6, 1.16, 27.25]], "relaxed_positions_A": [[1.82, 1.37, 6.75], [6.63, 0.41, 7.14], [1.17, 3.89, 7.21], [3.7, 4.3, 6.73], [-1.51, 5.54, 8.09], [-1.17, 2.79, 8.1], [1.12, 6.44, 8.11], [4.56, 4.02, 8.33], [2.5, 0.81, 8.37], [3.28, 2.52, 8.82], [3.27, 5.26, 9.26], [0.77, 1.32, 9.28], [0.78, 4.1, 9.72], [-0.41, 2.67, 10.11], [1.64, 5.95, 10.12], [5.3, 3.77, 10.4], [2.99, 0.14, 10.41], [5.59, 1.05, 10.47], [2.13, 5.18, 11.87], [-2.35, 6.07, 11.87], [3.4, 2.43, 11.87], [0.37, 2.4, 11.87], [5.59, 1.05, 13.25], [5.32, 3.81, 13.32], [3.0, 0.09, 13.33], [-0.51, 2.47, 13.65], [1.6, 5.69, 13.69], [0.84, 4.05, 14.1], [0.8, 1.27, 14.44], [3.37, 5.32, 14.44], [3.3, 2.49, 14.79], [4.46, 3.88, 15.19], [2.45, 0.6, 15.24], [-1.2, 2.75, 15.56], [1.17, 6.43, 15.56], [-1.44, 5.51, 15.64], [2.01, 1.36, 17.01], [6.49, 0.47, 17.02], [0.75, 4.11, 17.02], [3.77, 4.15, 17.02], [-1.45, 5.49, 18.39], [-1.17, 2.74, 18.47], [1.14, 6.45, 18.47], [4.65, 4.08, 18.8], [2.55, 0.86, 18.84], [3.31, 2.5, 19.24], [3.34, 5.28, 19.59], [0.78, 1.23, 19.59], [0.84, 4.06, 19.94], [-0.32, 2.67, 20.34], [1.7, 5.95, 20.38], [5.34, 3.79, 20.71], [2.98, 0.11, 20.71], [5.59, 1.04, 20.79], [2.22, 5.22, 22.14], [-2.35, 6.06, 22.1], [3.42, 2.41, 22.16], [0.33, 2.36, 22.13], [5.66, 1.0, 23.68], [5.34, 3.74, 23.63], [0.0, 6.48, 23.66], [-0.38, 2.38, 23.99], [1.73, 5.55, 24.05], [1.08, 3.88, 24.14], [1.0, 1.18, 24.51], [3.48, 5.21, 24.73], [3.44, 2.35, 25.08], [4.56, 3.81, 25.43], [2.54, 0.51, 25.44], [-0.87, 3.12, 25.77], [1.13, 6.09, 25.96], [-1.79, 5.73, 26.26], [2.45, 3.77, 44.49], [5.15, 3.61, 44.49], [0.43, 1.7, 44.27], [4.03, 4.75, 43.53], [5.64, 1.75, 43.71], [3.41, 1.21, 43.72], [2.61, 6.18, 43.65], [0.51, 5.75, 43.17], [1.87, 2.39, 43.4], [-1.7, 5.74, 42.81], [0.6, 3.82, 42.47], [3.49, 3.62, 42.17], [5.85, 1.93, 41.58], [1.46, 1.78, 41.45], [0.75, 6.42, 41.13], [0.19, 3.15, 40.61], [-1.43, 6.44, 40.65], [3.65, 5.99, 40.53], [-1.28, 4.34, 40.34], [3.8, 3.91, 40.13], [5.31, 0.65, 40.22], [1.62, 3.94, 39.68], [3.96, 1.99, 39.41], [-0.41, 1.86, 39.26], [1.95, 0.11, 38.52], [1.74, 6.52, 38.37], [4.07, 4.57, 38.09], [3.48, 1.34, 37.56], [1.91, 4.62, 37.57], [-0.27, 4.18, 37.45], [2.02, 2.52, 37.28], [-0.15, 2.08, 37.16], [-1.73, 5.36, 37.17], [4.93, 2.13, 36.64], [0.02, 0.18, 36.36], [2.9, 0.05, 36.21], [2.16, 4.85, 35.47], [-2.2, 4.72, 35.32], [0.13, 2.76, 35.04], [3.69, 6.08, 34.51], [5.21, 2.81, 34.52], [3.03, 2.38, 34.4], [5.33, 0.72, 34.23], [3.15, 0.27, 34.11], [1.57, 3.55, 34.12], [0.99, 0.32, 33.59], [0.22, 4.92, 33.31], [3.1, 4.79, 33.16], [5.46, 3.04, 32.42], [1.11, 2.91, 32.27], [3.48, 0.94, 31.99], [-0.22, 4.28, 31.42], [1.32, 0.99, 31.53], [6.4, 0.56, 31.36], [-1.71, 5.44, 31.17], [3.36, 5.03, 31.08], [4.94, 1.72, 31.09], [1.25, 5.06, 30.54], [3.56, 3.11, 30.33], [-0.8, 2.95, 30.11], [1.64, 1.22, 29.47], [4.51, 1.14, 29.19], [3.59, 5.56, 28.91], [3.05, 2.54, 28.55], [1.45, 5.79, 28.28], [-0.59, 5.22, 28.46], [1.63, 3.66, 28.01], [-0.56, 3.16, 27.96], [-2.16, 6.46, 28.15], [4.42, 3.33, 27.44], [-0.19, 1.21, 27.45], [2.6, 1.15, 27.26]], "largest_force_eV_per_A": 0.045}, "run_times": ["structure search with the learned potential PET-MAD and D3 (144 atoms): 538 s on 16 vCPUs (AMD EPYC).", "r²SCAN+rVV10 potentials and edges of a bulk crystal in our DFT code, 2 runs (12 to 36 atoms): 5 to 14 s each on 16 vCPUs (AMD EPYC).", "HSE06 band edges of a bulk crystal in our DFT code (36 atoms): 18 s on 60 vCPUs (AMD EPYC).", "HSE06 band edges of a bulk crystal in our DFT code (12 atoms): 8 s on 16 vCPUs (AMD EPYC).", "r²SCAN+rVV10 relaxation of a slab in our DFT code, 7 runs (72 to 144 atoms): 106 to 997 s each on 16 vCPUs (AMD EPYC, Intel Xeon).", "r²SCAN+rVV10 single point of a slab in our DFT code, 7 runs (72 to 144 atoms): 45 to 273 s each on 16 vCPUs (AMD EPYC, Intel Xeon)."]}